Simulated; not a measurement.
{"formula": "CuS2O7", "space_group": "P-1", "property": "phonon spectrum", "method": {"name": "harmonic phonons by finite displacements in r²SCAN", "program": "The DFT code for the forces and phonopy 4.13 for the interpolation, with our own scripts for the force constants and sums", "known_error": "In our tests of r²SCAN on magnetic insulators, mostly with a U, the highest optical frequency at Γ, without any longitudinal shift, was typically 1% from the measured one and at worst 35% (17 crystals), and the entropy, which lacks the spins' part, up to 22% too low (4)."}, "notes": ["The force constants are from frozen waves at 8 distinct wavevectors, on a superlattice that is at least 10 Å across.", "The LO–TO splitting is from Born charges and ε∞ found by perturbation theory with PBEsol+U, on the crystal as relaxed in PBEsol+U, with a U of 7 eV on Cu, so the longitudinal modes and the highest frequency are less sure than the rest.", "The optical frequencies at Γ are without the shift of the longitudinal modes.", "The sums over the modes are given whether or not the crystal survives to each temperature, and leave out anharmonicity, thermal expansion and the spins' part.", "An instability between the calculated wavevectors could be missed, as could a weak one to a uniform strain.", "The Debye temperature is that of a Debye spectrum with the same mean frequency, and can lie far from the usual one, which rests on the sound waves.", "The dispersion's lines are in the reciprocal axes of the conventional cell, and run from Γ up to the wave that doubles the primitive cell. A point with * is interpolated, which is least sure for the lowest branches, and can make a real mode imaginary. At ζ = 0 the longitudinal modes have their shift for that direction.", "Wavevectors q are in the reciprocal axes of the conventional cell.", "The remaining notes are on the crystal's structure and ground state.", "r²SCAN can choose the wrong magnetic order, or give one to a crystal that really has none."], "caution": "The crystal's structure or ground state is in some doubt; see the notes after the results.", "structure": {"cell": {"a": 5.047, "b": 6.774, "c": 8.173, "alpha": 88.65, "beta": 89.54, "gamma": 78.04}, "sites": [["Cu", "1a", 0, 0, 0], ["Cu", "1h", 0.5, 0.5, 0.5], ["S", "2i", 0.0448, 0.6339, 0.7415], ["S", "2i", 0.3718, 0.2474, 0.8136], ["O", "2i", 0.0791, 0.2028, 0.1536], ["O", "2i", 0.1444, 0.4676, 0.332], ["O", "2i", 0.1634, 0.1262, 0.8197], ["O", "2i", 0.2229, 0.4736, 0.8715], ["O", "2i", 0.2465, 0.6919, 0.6304], ["O", "2i", 0.4164, 0.8056, 0.0686], ["O", "2i", 0.4533, 0.2697, 0.6438]], "relaxed_in": "r²SCAN", "starting_structure": "a guess, made by putting other elements into another crystal's structure, and relaxing or resizing it with learned potentials"}, "values": {"has_imaginary_modes": false, "highest_frequency_cm-1": 1373, "optical_frequencies_at_gamma_cm-1": [65, 78, 86, 99, 106, 116, 121, 131, 133, 141, 145, 165, 173, 179, 206, 230, 232, 261, 291, 296, 327, 333, 340, 343, 348, 351, 368, 459, 460, 496, 500, 539, 544, 551, 556, 572, 586, 586, 599, 653, 657, 714, 723, 748, 764, 1031, 1044, 1087, 1112, 1149, 1170, 1198, 1232, 1302, 1305, 1311, 1350], "highest_longitudinal_frequency_at_gamma_cm-1": 1373, "frequencies_at_zone_boundary_cm-1": {"q = (0, 1/2, 1/2)": [39, 53, 61, 78, 90, 94, 105, 108, 110, 125, 136, 138, 142, 150, 160, 163, 192, 209, 224, 232, 258, 277, 304, 323, 332, 342, 345, 349, 353, 366, 454, 462, 501, 505, 546, 551, 561, 563, 574, 588, 589, 610, 651, 659, 733, 738, 762, 762, 1038, 1046, 1092, 1105, 1170, 1196, 1209, 1227, 1301, 1318, 1332, 1339], "q = (0, 0, 1/2)": [46, 49, 49, 64, 87, 87, 98, 107, 110, 117, 123, 131, 142, 142, 170, 173, 186, 190, 218, 248, 267, 301, 311, 320, 331, 340, 344, 353, 358, 363, 459, 461, 502, 502, 541, 546, 552, 552, 577, 581, 590, 597, 654, 656, 718, 719, 758, 762, 1035, 1040, 1097, 1108, 1164, 1170, 1227, 1234, 1300, 1309, 1348, 1350], "q = (0, 1/2, 0)": [46, 57, 62, 81, 83, 90, 102, 116, 119, 121, 134, 136, 137, 142, 158, 170, 181, 195, 210, 257, 275, 278, 306, 310, 331, 345, 347, 352, 356, 360, 453, 463, 502, 505, 547, 551, 555, 564, 581, 584, 595, 608, 655, 656, 724, 738, 763, 786, 1036, 1052, 1085, 1109, 1166, 1166, 1226, 1229, 1302, 1312, 1332, 1338], "q = (1/2, 0, 1/2)": [50, 61, 62, 84, 87, 98, 107, 107, 116, 133, 135, 138, 156, 158, 159, 169, 186, 204, 228, 235, 267, 292, 294, 323, 326, 334, 342, 349, 352, 368, 452, 456, 489, 508, 539, 550, 555, 565, 579, 586, 595, 601, 651, 655, 720, 722, 751, 757, 1033, 1044, 1088, 1104, 1151, 1176, 1204, 1256, 1312, 1317, 1333, 1356], "q = (1/2, 1/2, 1/2)": [57, 65, 73, 76, 91, 103, 114, 115, 119, 124, 132, 142, 150, 154, 156, 163, 184, 199, 210, 259, 270, 278, 309, 315, 330, 334, 339, 348, 357, 361, 451, 458, 492, 505, 548, 548, 551, 557, 578, 583, 598, 600, 656, 657, 721, 725, 753, 756, 1037, 1046, 1087, 1100, 1164, 1172, 1221, 1226, 1300, 1324, 1337, 1359], "q = (1/2, 1/2, 0)": [59, 67, 81, 91, 92, 97, 104, 107, 121, 126, 130, 138, 144, 152, 159, 161, 197, 207, 225, 237, 264, 285, 304, 323, 326, 331, 343, 343, 360, 368, 448, 460, 493, 504, 545, 547, 552, 560, 576, 585, 593, 605, 655, 658, 718, 729, 753, 754, 1037, 1045, 1094, 1095, 1176, 1189, 1201, 1214, 1310, 1329, 1333, 1355], "q = (1/2, 0, 0)": [61, 70, 80, 87, 93, 100, 103, 109, 115, 125, 129, 144, 153, 158, 163, 171, 184, 199, 210, 252, 262, 297, 308, 310, 333, 335, 340, 347, 355, 360, 455, 456, 496, 502, 542, 547, 559, 563, 579, 587, 596, 599, 653, 653, 720, 723, 753, 753, 1036, 1040, 1095, 1098, 1167, 1171, 1221, 1232, 1317, 1325, 1338, 1344]}, "dispersion_cm-1": {"(ζ, 0, 0)": {"ζ = 0": [0, 0, 0, 65, 78, 86, 100, 106, 117, 121, 131, 134, 145, 165, 170, 175, 179, 208, 230, 232, 261, 295, 296, 327, 333, 340, 346, 348, 352, 372, 460, 460, 500, 501, 539, 544, 553, 567, 572, 586, 590, 600, 653, 657, 714, 729, 753, 764, 1031, 1044, 1088, 1112, 1149, 1180, 1226, 1232, 1302, 1306, 1349, 1350], "ζ = 1/4*": [32, 44, 69, 69, 88, 92, 100, 104, 118, 123, 138, 138, 147, 161, 168, 174, 180, 204, 217, 244, 262, 294, 301, 324, 328, 338, 343, 348, 354, 366, 457, 458, 496, 503, 542, 543, 557, 565, 576, 588, 591, 600, 653, 655, 716, 727, 751, 760, 1033, 1042, 1090, 1106, 1157, 1177, 1222, 1234, 1308, 1316, 1343, 1348], "ζ = 1/2": [61, 70, 80, 87, 93, 100, 103, 109, 115, 125, 129, 144, 153, 158, 163, 171, 184, 199, 210, 252, 262, 297, 308, 310, 333, 335, 340, 347, 355, 360, 455, 456, 496, 502, 542, 547, 559, 563, 579, 587, 596, 599, 653, 653, 720, 723, 753, 753, 1036, 1040, 1095, 1098, 1167, 1171, 1221, 1232, 1317, 1325, 1338, 1344]}, "(0, ζ, 0)": {"ζ = 0": [0, 0, 0, 65, 79, 86, 101, 106, 119, 121, 131, 133, 143, 146, 165, 177, 179, 206, 230, 232, 273, 294, 296, 327, 336, 340, 345, 348, 356, 369, 459, 460, 500, 506, 539, 544, 552, 572, 572, 586, 589, 611, 653, 658, 714, 742, 764, 784, 1031, 1050, 1087, 1112, 1149, 1179, 1220, 1232, 1302, 1311, 1325, 1350], "ζ = 1/4*": [27, 36, 55, 72, 79, 88, 102, 107, 119, 125, 131, 135, 139, 144, 165, 168, 182, 203, 211, 252, 271, 288, 298, 323, 330, 341, 347, 353, 355, 365, 456, 461, 501, 505, 543, 548, 553, 567, 579, 584, 592, 610, 654, 658, 718, 741, 764, 785, 1034, 1051, 1086, 1110, 1155, 1176, 1222, 1231, 1302, 1311, 1327, 1345], "ζ = 1/2": [46, 57, 62, 81, 83, 90, 102, 116, 119, 121, 134, 136, 137, 142, 158, 170, 181, 195, 210, 257, 275, 278, 306, 310, 331, 345, 347, 352, 356, 360, 453, 463, 502, 505, 547, 551, 555, 564, 581, 584, 595, 608, 655, 656, 724, 738, 763, 786, 1036, 1052, 1085, 1109, 1166, 1166, 1226, 1229, 1302, 1312, 1332, 1338]}, "(0, 0, ζ)": {"ζ = 0": [0, 0, 0, 65, 78, 86, 102, 106, 116, 121, 131, 133, 143, 148, 165, 175, 179, 209, 232, 232, 265, 296, 298, 327, 334, 340, 345, 348, 356, 375, 460, 460, 500, 503, 539, 544, 551, 556, 572, 586, 586, 600, 653, 657, 714, 723, 758, 764, 1031, 1045, 1094, 1112, 1149, 1182, 1228, 1232, 1302, 1306, 1348, 1350], "ζ = 1/4*": [25, 27, 55, 67, 70, 86, 97, 107, 114, 121, 129, 132, 142, 144, 170, 173, 179, 202, 221, 243, 266, 297, 304, 327, 330, 340, 345, 349, 357, 370, 459, 461, 500, 503, 540, 545, 550, 555, 574, 583, 589, 599, 654, 657, 715, 722, 758, 763, 1033, 1043, 1096, 1110, 1155, 1178, 1228, 1233, 1301, 1308, 1348, 1350], "ζ = 1/2": [46, 49, 49, 64, 87, 87, 98, 107, 110, 117, 123, 131, 142, 142, 170, 173, 186, 190, 218, 248, 267, 301, 311, 320, 331, 340, 344, 353, 358, 363, 459, 461, 502, 502, 541, 546, 552, 552, 577, 581, 590, 597, 654, 656, 718, 719, 758, 762, 1035, 1040, 1097, 1108, 1164, 1170, 1227, 1234, 1300, 1309, 1348, 1350]}}, "density_of_states": {"bin_width_cm-1": 100, "percent_of_modes": [10, 19, 8, 13, 5, 14, 5, 7, 0, 0, 5, 5, 3, 6]}, "mean_frequency_cm-1": 517, "mean_frequency_by_element_cm-1": {"Cu": 190, "S": 667, "O": 521}, "debye_temperature_of_the_mean_frequency_K": 992, "widest_gap_cm-1": 234, "branch_groups": [{"branches": 30, "range_cm-1": [0, 383], "kinetic_energy_percent": {"O": 67, "Cu": 19, "S": 14}}, {"branches": 2, "range_cm-1": [448, 463], "kinetic_energy_percent": {"O": 92}}, {"branches": 2, "range_cm-1": [489, 511], "kinetic_energy_percent": {"O": 81, "S": 19}}, {"branches": 8, "range_cm-1": [539, 611], "kinetic_energy_percent": {"O": 74, "S": 24}}, {"branches": 2, "range_cm-1": [651, 659], "kinetic_energy_percent": {"O": 73, "S": 26}}, {"branches": 4, "range_cm-1": [714, 797], "kinetic_energy_percent": {"O": 74, "S": 26}}, {"branches": 2, "range_cm-1": [1031, 1052], "kinetic_energy_percent": {"O": 95}}, {"branches": 2, "range_cm-1": [1085, 1111], "kinetic_energy_percent": {"O": 82, "S": 17}}, {"branches": 4, "range_cm-1": [1149, 1278], "kinetic_energy_percent": {"O": 58, "S": 42}}, {"branches": 4, "range_cm-1": [1297, 1373], "kinetic_energy_percent": {"O": 56, "S": 44}}], "zero_point_energy_meV_per_atom": 96.1, "vibrational_free_energy_meV_per_atom": {"50 K": 96, "100 K": 94, "200 K": 85, "298 K": 70, "600 K": -7, "1000 K": -160}, "vibrational_entropy_J_per_K_mol_atoms": {"50 K": 1.8, "100 K": 5.3, "200 K": 12.0, "298 K": 17.7, "600 K": 30.7, "1000 K": 42.2}, "isochoric_heat_capacity_J_per_K_mol_atoms": {"50 K": 3.3, "100 K": 7.2, "200 K": 12.4, "298 K": 15.9, "600 K": 21.1, "1000 K": 23.3}, "isochoric_specific_heat_at_298_K_J_per_g_K": 0.662, "mean_on_site_force_constant_N_per_m": {"Cu": 188, "S": 1222, "O": 389}, "rms_displacement_along_one_axis_at_298_K_Å": {"Cu": 0.111, "S": 0.108, "O": 0.134}, "rms_displacement_along_one_axis_at_0_K_Å": {"Cu": 0.045, "S": 0.045, "O": 0.065}, "rms_displacement_by_axis_at_298_K_Å": {"Cu": {"a": 0.115, "b": 0.11, "c": 0.108}, "S": {"a": 0.108, "b": 0.108, "c": 0.108}, "O": {"a": 0.139, "b": 0.13, "c": 0.134}}}, "ground_state": {"method": "r²SCAN", "program": "dft", "energy_above_hull_meV_per_atom": 0, "magnetic_order": "antiferromagnetic"}, "notes_on_the_results": {"notes": ["The zone's boundary is listed only where a wave doubles the cell. The softest mode there has 49% of its kinetic energy on O, 29% on Cu and 22% on S. O moves furthest.", "The forces are those of its calculated antiferromagnetic order at 0 K.", "The remaining notes are on the crystal's structure and ground state.", "Without a U, the gap in r²SCAN of a compound with moments on an open d shell can be several times too narrow."]}, "run_times": {"this_property": ["r²SCAN single point, 286 runs (spin-polarised): from 26 s (40 atoms, 48 k-points) to 84 s (80 atoms, 24 k-points) on 16 vCPUs, summing to 4.2 h.", "PBEsol+U single point, 3 runs (40 atoms, spin-polarised): from 10 s (20 k-points) to 36 s (84 k-points) on 16 vCPUs (AMD EPYC), summing to 58 s.", "PBEsol+U search for the lowest filling of the orbitals (40 atoms, 6 k-points, spin-polarised, light settings): 34 s on 4 vCPUs (AMD EPYC).", "PBEsol+U relaxation (40 atoms, 20 k-points, spin-polarised, 9 steps): 35 s on 16 vCPUs (AMD EPYC).", "PBEsol+U single point with band energies, 2 runs (40 atoms, 84 k-points, spin-polarised): 36 s (bands at 30 k-points) and 81 s (bands at 103 k-points) on 16 vCPUs (AMD EPYC).", "PBEsol+U DFPT permittivity and Born charges with their ground state (40 atoms, 32 k-points, further k-points of its own for the field's response, spin-polarised): 2.9 min on 16 vCPUs (AMD EPYC).", "phonopy, phonon spectrum and thermal properties from given force constants (20 atoms): 9 s on 4 vCPUs (AMD EPYC).", "phonopy, phonon density of states from given force constants (20 atoms): 4 s on 4 vCPUs (AMD EPYC).", "phonopy, phonon dispersion from given force constants (20 atoms): 2 s on 4 vCPUs (AMD EPYC).", "Together these used 69 vCPU-hours."]}}